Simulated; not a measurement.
{"formula": "SrCaBiCmO6", "space_group": "P-1", "property": "altermagnetism and spin splitting", "method": {"name": "r²SCAN", "program": "dft", "known_error": "Its classing of a given order agreed with a second analysis for all 137 antiferromagnets in our tests, so it is as sure as the calculated order and structure."}, "notes": ["These values belong to the calculated collinear order, which may well not be the real one, and another order would have others.", "The values leave out spin–orbit coupling.", "The remaining notes are on the crystal's structure and ground state.", "Nearly all the compounds of Cm from which the hull is built are copies of like elements' compounds, so a missing competing phase is likelier than usual.", "The ground state's band edges weren't searched for again with spin–orbit coupling, so its gap with that may be too wide. The ground state's two gaps alone don't show whether spin–orbit coupling has inverted the bands.", "The gap in r²SCAN is typically 20 to 30% too narrow, by our tests.", "With spin–orbit coupling a gap in r²SCAN is usually too narrow, unless the bands are inverted, so it needn't be nearer the real one than the gap without.", "r²SCAN can choose the wrong magnetic order, or give one to a crystal that really has none."], "values": {"is_altermagnet": false, "largest_spin_moment_within_a_sphere_μB": 6.29}, "structure": {"cell": {"a": 5.844, "b": 6.054, "c": 8.418, "alpha": 90.05, "beta": 89.82, "gamma": 89.89}, "sites": [["Sr", "2i", 0.0112, 0.5529, 0.7482], ["Ca", "2i", 0.4855, 0.0489, 0.7512], ["Bi", "1a", 0, 0, 0], ["Bi", "1h", 0.5, 0.5, 0.5], ["Cm", "1b", 0, 0, 0.5], ["Cm", "1e", 0.5, 0.5, 0], ["O", "2i", 0.125, 0.0382, 0.2365], ["O", "2i", 0.1839, 0.2878, 0.9406], ["O", "2i", 0.2038, 0.3143, 0.5464], ["O", "2i", 0.2927, 0.814, 0.9354], ["O", "2i", 0.3224, 0.7942, 0.5684], ["O", "2i", 0.3992, 0.566, 0.2627]], "relaxed_in": "r²SCAN", "starting_structure": "a guess, made by putting other elements into another crystal's structure, with its cell estimated from like compounds, by learned potentials and a fit to DFT's volumes"}, "ground_state": {"method": "r²SCAN", "program": "dft", "energy_above_hull_meV_per_atom": 17, "magnetic_order": "antiferromagnetic"}, "notes_on_the_results": {"notes": ["In the calculated order, spins are opposed in all of the Cm1–Cm1 pairs at 5.84 Å and in all of the Cm2–Cm2 pairs at 5.84 Å. An element's sites are numbered as they come in the structure. The real crystal's pattern can be another.", "It isn't an altermagnet, since a translation takes one spin's atoms to the other's, which makes the two spins' bands the same at every k-point. None of the orders that were searched is one."]}}